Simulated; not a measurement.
{"reaction": "MoO2Cl2 + HCOOH → MoO(HCOO)(OH)Cl2", "what": "Addition in the gas: the H–HCOO bond of HCOOH adds across Mo=O, with HCOO going to Mo.", "abbreviations": {"HCOO": "formate"}, "about": "One reaction of two uncharged molecules in the gas. The first is a precursor for atomic layer or chemical vapour deposition, a fragment of one or the product of its earlier exchanges, and the other a co-reactant, etchant, by-product or radical that it may meet. Such reactions run where doses overlap, and are only analogues of those on a surface. The reaction was listed by rule, so the same pair may react faster in another way, and its molecules may never have been made. Each is taken as a monomer, though some, such as BH3 and many of Al's, dimerise. Formulas show which atoms are joined, and no multiple bonds.", "method": {"program": "PySCF 2.15.1, in Gaussian basis sets with density fitting. Elements beyond Kr have scalar-relativistic core potentials, and lighter ones no relativity.", "search": "The learned potential OrbMol-v2 searched each molecule's shapes, conformers and spins. It sought the path from random guesses with the bonds half made, and by drawing the free molecules together, and followed each saddle down on both sides. Isomers of one complex are taken to interconvert freely.", "structures": "The lowest few forms of each molecule and the lowest path's saddles were relaxed in ωB97X-D3(BJ), in def2-TZVP with def2-SVP on C and H. So were that path's intermediates, and the reactants' complex and the deepest one where the potential binds them by over 34 kJ/mol, in one whole spin. That functional also gave the harmonic vibrations (by finite differences), the dipoles, the Mayer bond orders and the Hirshfeld charges, whose free atoms are spherical, spin-restricted Hartree–Fock ones.", "energies": "Single points on those structures in def2-TZVPD, with no counterpoise correction. ωB97M-V is the main method, and each molecule has the spin that is lowest in it. Open shells are unrestricted, and so is a singlet saddle, pair's complex or molecule with a partly filled d shell, where ωB97X-D3(BJ) finds that lower. Those states were tested for stability only in that functional, from which the others start. The d⁰ molecules of Cr, Ru and Os were tested too, unless a doubt says otherwise, but are taken as open shells only where all four functionals prefer that by 8 kJ/mol or more, since exact exchange favours it. Other singlet molecules are restricted and untested. r²SCAN has no exact exchange, and usually puts barriers too low. Spin–orbit coupling is left out, but for the levels of free O, OH and halogen atoms, which are from separate first-order PBE0 runs in our DFT code.", "CCSD(T)": "On restricted Hartree–Fock orbitals with a frozen core, in def2-TZVPP, plus MP2's change on going to def2-QZVPP. It isn't extrapolated to a complete basis. Transition metals' outer s and p shells, and the d shells of Ga to Br and In to I, are correlated in these valence bases with no counterpoise correction, which overbinds their saddles and complexes (by up to 26 kJ/mol, or 39%, in a few tests in MP2).", "thermal_terms": "Ideal gases at 1 bar, of rigid rotors with unscaled harmonic vibrations, each in one conformer. The entropy of modes under about 100 cm⁻¹ is damped by Grimme's formula. All the methods share these terms.", "rates": "Transition-state theory from the free reactants over each saddle, with Eckart's tunnelling. That is in series with their meeting, as hard spheres 5 Å across, and with the products' parting, by detailed balance with such a meeting (or for a single product, with its falling apart at kT/h). They're forward rates, in the limit of high pressure, with any complex in a steady state. An error of 10 kJ/mol changes one eightfold at 300 °C. The shared entropies' error can be tenfold too, and isn't in the spread."}, "known_errors": ["Against measurements on small molecules, ωB97M-V missed three of our five marks. Its reaction enthalpies are off by 7 kJ/mol on average (8%) in 27 cases with no transition metal, which passed, and by 20 (24%) in 14 with one, which missed. Its 16 rates of abstraction are off threefold on average, which passed. Its 12 other rates are off twentyfold, and their changes between like cases by 106%, which missed. The worst are its only two of transition metals: Ti(NMe2)4 with NH3 is ten million times too slow, for no known reason, and Fe(CO)4 with H2, which changes spin, 20,000 times too fast. Its 20 activation energies are off by 7 kJ/mol (42%), which missed. In that order CCSD(T), which lacks that Ti case, is off by 6%, 16%, elevenfold, eightfold and 21%. Four more cases have no calculated rate. Nearly all the rates are of silanes and germanes, and none is of Mo, W, Ru, Rh or Ir, nor of an exchange between centres, a silylation, an addition to an oxo or a transfer of O.", "In 47 random cases with a rate, most of them small, a separate search from other random starts gave one over ten times higher in 1 (2%), by 300,000 times, and over ten times lower in 2.", "DFT refines only the potential's lowest saddle for a stage, unless that fails. "], "molecules": {"MoO2Cl2": {"spin": "singlet", "charges_e": ["Mo +0.89"], "dipole_D": 1.02, "symmetry_number": 2}, "HCOOH": {"spin": "singlet", "reacting_bonds": ["H–O 0.97 Å, order 0.95"], "dipole_D": 1.52, "symmetry_number": 1}, "MoO(HCOO)(OH)Cl2": {"spin": "singlet", "reacting_bonds": ["Mo–O 2.04 Å, order 0.68; summed over that group's 2 donor atoms, 1.00", "H–O 0.97 Å, order 0.91"], "charges_e": ["Mo +0.92"], "dipole_D": 1.87, "symmetry_number": 1}}, "the_parted_bond_in_the_product": "H–O 4.00 Å, order 0.00", "reaction_enthalpy_at_298_K_kJ_mol": {"ωB97M-V": 0.4, "PW6B95-D3(BJ)": 1.4, "PBE0-D3(BJ)": 3.6, "r²SCAN-D4": -10.8, "CCSD(T)": 13.4, "range": "24.2 kJ/mol, of values near zero", "signs": "differ"}, "of_which_zero_point_kJ_mol": 2.5, "reaction_entropy_at_298_K_J_mol_K": -175.6, "ωB97M-V_reaction_free_energy_at_1_bar_kJ_mol": {"100 °C": 66.1, "200 °C": 83.5, "300 °C": 100.6, "400 °C": 117.4}, "paths": [{"whole_spin": "singlet", "tries": 192, "path": "The lowest found. A lower one may exist.", "stages": [{"saddle_between": "the reactants' complex and the product, by descents in DFT", "imaginary_mode_cm-1": "64i", "enthalpy_over_the_free_reactants_at_298_K_kJ_mol": {"ωB97M-V": 10.8, "PW6B95-D3(BJ)": 9.5, "PBE0-D3(BJ)": 5.7, "r²SCAN-D4": -5.8, "CCSD(T)": 22.5, "range": "28.3 kJ/mol, 261% of their mean size", "signs": "differ"}, "of_which_zero_point_kJ_mol": 1.9, "entropy_at_298_K_J_mol_K": -181.8, "parting": ["H–O 1.84 Å, order 0.07"], "forming": ["Mo–O 2.00 Å, order 0.65; summed over that group's 2 donor atoms, 0.73", "H–O 0.99 Å, order 0.87"], "charge_on_the_first_reactants_atoms_e": 0.07, "structure_Å": "Mo 0.00 0.00 0.00; Cl 2.08 0.88 0.21; Cl 0.34 -1.02 2.01; O -0.63 1.50 -0.82; O 0.18 -1.13 -1.16; O -1.91 -0.28 0.54; C -2.66 0.66 1.05; H -3.67 0.31 1.34; O -2.31 1.83 1.18; H -1.17 2.09 -0.23"}], "lowest_complexes_found": [{"what": "the reactants' complex", "enthalpy_over_the_free_reactants_at_298_K_kJ_mol": {"ωB97M-V": -46.8, "PW6B95-D3(BJ)": -44.1, "PBE0-D3(BJ)": -45.2, "r²SCAN-D4": -49.3, "range": "5.2 kJ/mol, 11% of their mean size", "signs": "agree"}, "entropy_at_298_K_J_mol_K": -164.5, "parting": ["H–O 0.99 Å, order 0.92"], "forming": ["Mo–O 2.47 Å, order 0.22", "H–O 1.80 Å, order 0.06"], "charge_on_the_first_reactants_atoms_e": -0.09}]}], "rates": {"°C": [100, 200, 300, 400], "log10_rate_constant_cm3_per_molecule_and_s": {"ωB97M-V": [-17.4, -16.9, -16.6, -16.3], "PW6B95-D3(BJ)": [-17.3, -16.8, -16.5, -16.2], "PBE0-D3(BJ)": [-16.8, -16.5, -16.2, -16.0], "r²SCAN-D4": [-15.2, -15.2, -15.1, -15.0], "CCSD(T)": [-19.1, -18.2, -17.7, -17.2], "range": [3.9, 3.0, 2.6, 2.2]}, "ωB97M-V_log10_chance_per_collision": [-8.0, -7.6, -7.2, -7.0], "ωB97M-V_limited_at_300_°C_by": "a saddle", "ωB97M-V_tunnelling_factor_at_the_highest_saddle": [1.0, 1.0, 1.0, 1.0]}, "doubts": ["A single product has to lose its energy in collisions, so at a reactor's low pressure the rate can be far lower, or the product may fall apart in another way."], "run_times": ["search over shapes, conformers and spins, with the learned potential OrbMol-v2, 3 runs (5 to 10 atoms): 21 to 51 s each on 4 vCPUs (AMD EPYC, Intel Xeon).", "ωB97X-D3(BJ) relaxations and vibrations, and single points in four functionals, in PySCF, 2 runs (5 to 10 atoms): 182 to 2,548 s each on 8 vCPUs (AMD EPYC, Intel Xeon).", "ωB97X-D3(BJ) relaxations and vibrations, and single points in four functionals, in PySCF (5 atoms): 63 s on 4 vCPUs (AMD EPYC).", "search for a reaction's path, with the learned potential OrbMol-v2, 2 runs (10 atoms): 214 to 348 s each on 16 vCPUs (AMD EPYC).", "ωB97X-D3(BJ) saddle search and vibrations, and single points in four functionals, in PySCF (10 atoms): 3,604 s on 8 vCPUs (AMD EPYC).", "ωB97X-D3(BJ) relaxation of a complex, its vibrations, and single points in four functionals, in PySCF (10 atoms): 1,565 s on 8 vCPUs (AMD EPYC).", "CCSD(T) in a triple-zeta basis, and MP2 in that and a quadruple-zeta one, in PySCF, 2 runs (10 atoms): 2,081 to 2,164 s each on 16 vCPUs (AMD EPYC, Intel Xeon).", "CCSD(T) in a triple-zeta basis, and MP2 in that and a quadruple-zeta one, in PySCF (5 atoms): 304 s on 8 vCPUs (AMD EPYC).", "CCSD(T) in a triple-zeta basis, and MP2 in that and a quadruple-zeta one, in PySCF (5 atoms): 26 s on 4 vCPUs (AMD EPYC)."]}